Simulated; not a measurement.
{"series": "added X (4.3 per nm², or 2/3 for each (1×1) cell of the unreconstructed face), on bare AlN(10-10)", "what_changes": "the halogen X", "about": "These values are gathered from the members' own records, and the series may have further members that aren't given here. A pair of members is compared in the methods that have both. The methods disagree on it if two put it in opposite orders, each by more than any stated margin, and it's otherwise too close to tell if one is within that margin. Signs are counted likewise. A percentage is null where the mean size is within the margin. Agreement between methods doesn't show that they're right.", "quantities": [{"quantity": "the mean energy of 1/2 X₂(g) → X(surface), in eV", "methods_and_checks": ["r²SCAN+rVV10, on the lowest structures that a search on learned potentials and DFT's relaxations found. A mean or a change counts from the starting surface. RPBE, rev-vdW-DF2 and HSE06 are single points on the r²SCAN+rVV10 structures and lattice, and of those only rev-vdW-DF2 has dispersion. The cell keeps the untreated lattice, so a modified layer can be strained. Energies have no zero-point, thermal or spin–orbit terms, and none is a barrier. These values haven't been checked against measurements."], "members": [{"member": "F", "note": "Back bonds broken in the cell: 4. Added atoms that lie beneath a neighbour: 0. New bonds among the surface's own atoms: 3 Al–N and 1 N–N.", "r²SCAN+rVV10": -4.37, "RPBE": -3.92, "rev-vdW-DF2": -4.1, "HSE06": -4.22}, {"member": "Cl", "note": "Back bonds broken in the cell: 4. Added atoms that lie beneath a neighbour: 0. Atoms other than H, N, O, S and halogens that lie over 1.2 Å from the starting places that they best match: 1 Al (up to 1.2 Å). New bonds among the surface's own atoms: 3 Al–N and 1 N–N.", "r²SCAN+rVV10": -2.12, "RPBE": -1.62, "rev-vdW-DF2": -1.87, "HSE06": -1.86}], "agreement": {"margin": 0.03, "all methods": {"on_each_member's_sign": {"agree": 2, "disagree": 0}, "on_each_pair's_order": {"agree": 1, "disagree": 0}}, "RPBE against r²SCAN+rVV10": {"on_each_member's_sign": {"agree": 2, "disagree": 0}, "on_each_pair's_order": {"agree": 1, "disagree": 0}, "mean_difference": 0.475, "mean_absolute_difference_as_percent_of_the_mean_size": 14.6, "mean_absolute_difference_in_changes_between_members_as_percent_of_their_mean_size": 2.2}, "rev-vdW-DF2 against r²SCAN+rVV10": {"on_each_member's_sign": {"agree": 2, "disagree": 0}, "on_each_pair's_order": {"agree": 1, "disagree": 0}, "mean_difference": 0.26, "mean_absolute_difference_as_percent_of_the_mean_size": 8.0, "mean_absolute_difference_in_changes_between_members_as_percent_of_their_mean_size": 0.9}, "HSE06 against r²SCAN+rVV10": {"on_each_member's_sign": {"agree": 2, "disagree": 0}, "on_each_pair's_order": {"agree": 1, "disagree": 0}, "mean_difference": 0.205, "mean_absolute_difference_as_percent_of_the_mean_size": 6.3, "mean_absolute_difference_in_changes_between_members_as_percent_of_their_mean_size": 4.9}}}, {"quantity": "the rise of the vacuum level over the slab's inside, in eV", "methods_and_checks": ["r²SCAN+rVV10, on the lowest structures that a search on learned potentials and DFT's relaxations found. A mean or a change counts from the starting surface. RPBE, rev-vdW-DF2 and HSE06 are single points on the r²SCAN+rVV10 structures and lattice, and of those only rev-vdW-DF2 has dispersion. The cell keeps the untreated lattice, so a modified layer can be strained. Energies have no zero-point, thermal or spin–orbit terms, and none is a barrier. These values haven't been checked against measurements. A rebuilt layer's shift of levels depends on the structure that its search ended in, which all the methods share. In 76 such layers a second search moved it by a mean 22% (0.24 eV) in r²SCAN+rVV10, and by up to 2 eV, with a change of sign. It moved 78 plain overlayers' shifts by a mean 4%, and seven of those by 0.05 to 0.5 eV."], "members": [{"member": "F", "r²SCAN+rVV10": 1.92, "RPBE": 1.91, "rev-vdW-DF2": 1.85, "HSE06": 2.04}, {"member": "Cl", "r²SCAN+rVV10": 1.64, "RPBE": 1.64, "rev-vdW-DF2": 1.54, "HSE06": 1.75}], "agreement": {"margin": 0.03, "all methods": {"on_each_member's_sign": {"agree": 2, "disagree": 0}, "on_each_pair's_order": {"agree": 1, "disagree": 0}}, "RPBE against r²SCAN+rVV10": {"on_each_member's_sign": {"agree": 2, "disagree": 0}, "on_each_pair's_order": {"agree": 1, "disagree": 0}, "mean_difference": -0.005, "mean_absolute_difference_as_percent_of_the_mean_size": 0.3, "mean_absolute_difference_in_changes_between_members_as_percent_of_their_mean_size": 3.6}, "rev-vdW-DF2 against r²SCAN+rVV10": {"on_each_member's_sign": {"agree": 2, "disagree": 0}, "on_each_pair's_order": {"agree": 1, "disagree": 0}, "mean_difference": -0.085, "mean_absolute_difference_as_percent_of_the_mean_size": 4.8, "mean_absolute_difference_in_changes_between_members_as_percent_of_their_mean_size": 10.7}, "HSE06 against r²SCAN+rVV10": {"on_each_member's_sign": {"agree": 2, "disagree": 0}, "on_each_pair's_order": {"agree": 1, "disagree": 0}, "mean_difference": 0.115, "mean_absolute_difference_as_percent_of_the_mean_size": 6.5, "mean_absolute_difference_in_changes_between_members_as_percent_of_their_mean_size": 3.6}}}, {"quantity": "the energy to take off AlX₃(g), in eV", "methods_and_checks": ["r²SCAN+rVV10. Each value is one local removal from the lowest structure that a search found, with ligands from within 5 Å. What stays behind was only relaxed, so a value is an upper bound, and can jump by several eV between members with the atom that was within reach and how well its hole heals. All the methods share those structures, so their agreement doesn't make such a jump a trend in etching. None has been checked against a measurement. RPBE, rev-vdW-DF2 and HSE06 are single points on the r²SCAN+rVV10 structures and lattice, and of those only rev-vdW-DF2 has dispersion. The cell keeps the untreated lattice, so a modified layer can be strained. Energies have no zero-point, thermal or spin–orbit terms, and none is a barrier."], "members": [{"member": "F", "note": "Bonds cut: 3 Al–N and 2 Al–F. It had 1 of its 3 ligands, and took 2 from other atoms.", "r²SCAN+rVV10": 7.73, "RPBE": 6.35, "rev-vdW-DF2": 7.14, "HSE06": 7.23}, {"member": "Cl", "note": "Bonds cut: 3 Al–N and 4 Al–Cl. It had 1 of its 3 ligands, and took 2 from other atoms.", "r²SCAN+rVV10": 7.3, "RPBE": 4.91, "rev-vdW-DF2": 6.6, "HSE06": 6.38}], "agreement": {"margin": 0.03, "all methods": {"on_each_member's_sign": {"agree": 2, "disagree": 0}, "on_each_pair's_order": {"agree": 1, "disagree": 0}}, "RPBE against r²SCAN+rVV10": {"on_each_member's_sign": {"agree": 2, "disagree": 0}, "on_each_pair's_order": {"agree": 1, "disagree": 0}, "mean_difference": -1.89, "mean_absolute_difference_as_percent_of_the_mean_size": 25.1, "mean_absolute_difference_in_changes_between_members_as_percent_of_their_mean_size": 234.9}, "rev-vdW-DF2 against r²SCAN+rVV10": {"on_each_member's_sign": {"agree": 2, "disagree": 0}, "on_each_pair's_order": {"agree": 1, "disagree": 0}, "mean_difference": -0.645, "mean_absolute_difference_as_percent_of_the_mean_size": 8.6, "mean_absolute_difference_in_changes_between_members_as_percent_of_their_mean_size": 25.6}, "HSE06 against r²SCAN+rVV10": {"on_each_member's_sign": {"agree": 2, "disagree": 0}, "on_each_pair's_order": {"agree": 1, "disagree": 0}, "mean_difference": -0.71, "mean_absolute_difference_as_percent_of_the_mean_size": 9.4, "mean_absolute_difference_in_changes_between_members_as_percent_of_their_mean_size": 97.7}}}]}